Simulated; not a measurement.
{"material": "One layer of PtSe₂ on one polar layer of CuBiP₂Se₆, in both of its polarities", "series": ["One layer of a semiconductor on one of CuBiP₂Se₆: the semiconductor, and with it the polar layer's strain changes", "One layer of PtSe₂ on one polar layer: the polar layer, and with it that layer's strain changes"], "method": "Plane-wave PAW DFT in VASP, with static nuclei and a dipole correction, for a free-standing stack. It's relaxed in r²SCAN+rVV10 at 600 eV and 6×6 k-points, and again in each of rev-vdW-DF2 and optB86b-vdW, on that method's own lattice. The cell has √3×√3 of the semiconductor, on its own lattice, over 1×1 of the polar layer, which is strained to fit it. Their lattices are 30° apart. HSE06-D3(BJ) gives single points on the r²SCAN+rVV10 structures, at 450 eV and 3×3 k-points. Levels are generalised Kohn–Sham ones, on the mesh and the lines of symmetry, or for HSE06 on its mesh and at the main method's edges and valleys. Spin–orbit coupling is left out unless it's named, and starts with spin were tried in r²SCAN+rVV10. Each layer's type of structure is assumed, and it may never have been made in that form. In each polarity, every registry in which the layers share a threefold axis was roughly relaxed in rev-vdW-DF2, with the semiconductor as it is and turned by 60°, and all methods take the lowest. No lower symmetry was tried. The FFT grids are set by hand, so that compared runs share them, and VASP warns wherever one is under its accurate size.", "definitions": "The binding energy is against the layers alone on the same lattice, per area of one interface, and a spacing is between the facing planes of atoms. The potential's step is the electrostatic potential in the vacuum above less that below, and so is positive where the dipole points up. An electron's vacuum level is that much higher below than above. The polarisation is the dipole per area, which is ε₀ times the step. The moved electrons are those that cross the middle of a gap as the layers are put together. A layer's edge is its highest filled or lowest empty state that lies mostly on its atoms, and is null if under 70% of that state does, if it may be a nearly free state, if the filled and empty bands cross, or if none was among the calculated bands.", "known_errors": ["These junctions weren't checked against measurements. The polar layer's strain moves its band edges, and a real junction would have a moiré in its place.", "These methods' gaps, HSE06's included, are usually under a free layer's quasiparticle gap, so they can close the gap, and move charge across it, where a real junction wouldn't.", "That coupling would move an edge on those atoms by tenths of an eV, and usually narrow the gap."], "doubts": ["HSE06-D3(BJ)'s energy between the polarities is probably too large. In the first four junctions with Cu it was about twice r²SCAN+rVV10's, and nearly all from D3's pairwise term."], "layers_from_the_bottom": [{"layer": "CuBiP₂Se₆", "structure": "of CuInP₂S₆'s type", "r²SCAN+rVV10": {"own_lattice_constant_A": 6.558, "strain_percent": -2.62, "size_of_its_own_step_V": 0.306}}, {"layer": "PtSe₂", "structure": "octahedral (T)", "r²SCAN+rVV10": {"own_lattice_constant_A": 3.687, "strain_percent": 0.0, "size_of_its_own_step_V": 0.0}}], "polarities": {"its dipole towards the semiconductor, which lies on its side with the Cu": {"binding_energy_meV_per_A2": {"r²SCAN+rVV10": 18.36}, "spacing_A": {"r²SCAN+rVV10": 3.16, "rev-vdW-DF2": 3.02, "optB86b-vdW": 3.03}, "potential's_step_V": {"r²SCAN+rVV10": 0.107, "rev-vdW-DF2": 0.1, "optB86b-vdW": 0.102, "HSE06-D3(BJ)": 0.156}, "electrons_moved_up_to_the_semiconductor_1e12_per_cm2": {"r²SCAN+rVV10": [6.25]}, "gap_eV": {"r²SCAN+rVV10": 1.308, "rev-vdW-DF2": 1.071, "optB86b-vdW": 1.097, "HSE06": 1.729}, "valence_and_conduction_edges_against_the_vacuum_above_eV": {"r²SCAN+rVV10": [-5.706, -4.398], "rev-vdW-DF2": [-5.657, -4.586], "optB86b-vdW": [-5.621, -4.524], "HSE06": [-5.914, -4.185]}, "their_places_in_the_common_cell's_folded_zone": {"r²SCAN+rVV10": ["0.47 of the way from Γ to M, with 74% and 26% on the layers from the bottom", "0.71 of the way from Γ to K, with 8% and 92% on the layers from the bottom"], "HSE06": ["0.47 of the way from Γ to M, with 70% and 30% on the layers from the bottom", "0.71 of the way from Γ to K, with 7% and 93% on the layers from the bottom"]}, "alignment": {"r²SCAN+rVV10": "staggered, with the valence edge on the polar layer and the conduction edge on the semiconductor", "rev-vdW-DF2": "mixed, with the valence edge on both and the conduction edge on the semiconductor", "optB86b-vdW": "mixed, with the valence edge on both and the conduction edge on the semiconductor", "HSE06": "mixed, with the valence edge on both and the conduction edge on the semiconductor"}, "semiconductor's_valence_and_conduction_edges_over_the_polar_layer's_eV": {"r²SCAN+rVV10": [null, -0.646], "rev-vdW-DF2": [null, null], "optB86b-vdW": [null, null], "HSE06": [null, -0.712]}, "semiconductor's_edges_against_the_vacuum_below_the_polar_layer_eV": {"r²SCAN+rVV10": [null, -4.504], "rev-vdW-DF2": [null, -4.686], "optB86b-vdW": [null, -4.627], "HSE06": [null, -4.341]}}, "its dipole away from the semiconductor, which lies on its side without the Cu": {"binding_energy_meV_per_A2": {"r²SCAN+rVV10": 17.95}, "spacing_A": {"r²SCAN+rVV10": 3.19, "rev-vdW-DF2": 3.08, "optB86b-vdW": 3.09}, "potential's_step_V": {"r²SCAN+rVV10": -0.405, "rev-vdW-DF2": -0.422, "optB86b-vdW": -0.421, "HSE06-D3(BJ)": -0.374}, "electrons_moved_up_to_the_semiconductor_1e12_per_cm2": {"r²SCAN+rVV10": [3.03]}, "gap_eV": {"r²SCAN+rVV10": 1.45, "rev-vdW-DF2": 1.065, "optB86b-vdW": 1.098, "HSE06": 1.889}, "valence_and_conduction_edges_against_the_vacuum_above_eV": {"r²SCAN+rVV10": [-5.852, -4.402], "rev-vdW-DF2": [-5.775, -4.71], "optB86b-vdW": [-5.73, -4.633], "HSE06": [-6.084, -4.195]}, "their_places_in_the_common_cell's_folded_zone": {"r²SCAN+rVV10": ["0.47 of the way from Γ to M, with 54% and 46% on the layers from the bottom", "0.71 of the way from Γ to K, with 9% and 91% on the layers from the bottom"], "HSE06": ["0.47 of the way from Γ to M, with 47% and 53% on the layers from the bottom", "0.71 of the way from Γ to K, with 9% and 91% on the layers from the bottom"]}, "alignment": {"r²SCAN+rVV10": "mixed, with the valence edge on both and the conduction edge on the semiconductor", "rev-vdW-DF2": "mixed, with the valence edge on both and the conduction edge on the polar layer", "optB86b-vdW": "mixed, with the valence edge on both and the conduction edge on the polar layer", "HSE06": "mixed, with the valence edge on both and the conduction edge on the semiconductor"}, "semiconductor's_valence_and_conduction_edges_over_the_polar_layer's_eV": {"r²SCAN+rVV10": [null, null], "rev-vdW-DF2": [null, 0.113], "optB86b-vdW": [null, 0.098], "HSE06": [null, null]}, "semiconductor's_edges_against_the_vacuum_below_the_polar_layer_eV": {"r²SCAN+rVV10": [null, -3.997], "rev-vdW-DF2": [null, -4.175], "optB86b-vdW": [null, -4.114], "HSE06": [null, -3.821]}}}, "changes_as_the_dipole_turns_towards_the_semiconductor": {"energy_meV_per_A2": {"r²SCAN+rVV10": -0.41, "rev-vdW-DF2": -0.38, "optB86b-vdW": -0.35, "HSE06-D3(BJ)": -2.05}, "methods_agree_on_the_lower_polarity": "yes", "potential's_step_V": {"r²SCAN+rVV10": 0.512, "rev-vdW-DF2": 0.522, "optB86b-vdW": 0.523, "HSE06-D3(BJ)": 0.53}, "mean_electrostatic_potential_at_the_semiconductor's_atoms_over_the_polar_layer's_V": {"r²SCAN+rVV10": 0.213, "rev-vdW-DF2": 0.216, "optB86b-vdW": 0.212, "HSE06": 0.23}}, "r²SCAN+rVV10_structure_with_the_dipole_towards_the_semiconductor": {"cell_A": [[5.5308, -3.1932, 0.0], [5.5308, 3.1932, 0.0], [0.0, 0.0, 24.0]], "fractional_positions": {"Cu": "0.0000 0.0000 0.4390", "Bi": "0.3333 0.3333 0.3641", "P": "0.6667 0.6667 0.4227; 0.6667 0.6667 0.3273", "Se": "0.6397 0.0035 0.4547; 0.3152 0.9596 0.3021; 0.3568 0.6397 0.4547; 0.7253 0.3152 0.3021; 0.0035 0.3568 0.4547; 0.9596 0.7253 0.3021; 0.0000 0.0000 0.5864; 0.6665 0.9999 0.6972; 0.3333 0.3333 0.5868; 0.9999 0.3337 0.6972; 0.6667 0.6667 0.5868; 0.3337 0.6665 0.6972", "Pt": "0.3334 0.9999 0.6418; 0.6667 0.3334 0.6418; 0.9999 0.6667 0.6418"}}, "run_times": ["r²SCAN+rVV10 relaxation in VASP, 2 runs (3 atoms): 47 to 155 s each on 8 vCPUs (AMD EPYC).", "r²SCAN+rVV10 relaxation in VASP, 4 runs (10 atoms): 588 to 2,035 s each on 16 vCPUs (AMD EPYC).", "rev-vdW-DF2 relaxation in VASP (3 atoms): 85 s on 8 vCPUs (AMD EPYC).", "rev-vdW-DF2 relaxation in VASP, 17 runs (10 to 19 atoms): 285 to 1,928 s each on 16 vCPUs (AMD EPYC, Intel Xeon).", "r²SCAN+rVV10 relaxation in VASP, 2 runs (19 atoms): 679 to 1,389 s each on 32 vCPUs (AMD EPYC).", "r²SCAN+rVV10 single point and bands in VASP, 2 runs (19 atoms): 700 to 760 s each on 32 vCPUs (AMD EPYC).", "r²SCAN+rVV10 single points in VASP (9 atoms): 449 s on 16 vCPUs (AMD EPYC).", "rev-vdW-DF2 single point and bands in VASP, 2 runs (19 atoms): 425 to 469 s each on 32 vCPUs (AMD EPYC).", "rev-vdW-DF2 single point and bands with spin–orbit coupling in VASP, 2 runs (19 atoms): 1,435 to 2,343 s each on 32 vCPUs (AMD EPYC, Intel Xeon).", "rev-vdW-DF2 single points in VASP (9 atoms): 399 s on 8 vCPUs (AMD EPYC).", "optB86b-vdW relaxation in VASP (3 atoms): 74 s on 8 vCPUs (Intel Xeon).", "optB86b-vdW relaxation in VASP, 4 runs (10 to 19 atoms): 677 to 1,782 s each on 16 vCPUs (AMD EPYC).", "optB86b-vdW single point and bands in VASP, 2 runs (19 atoms): 450 to 1,101 s each on 32 vCPUs (AMD EPYC, Intel Xeon).", "optB86b-vdW single points in VASP (9 atoms): 698 s on 8 vCPUs (AMD EPYC).", "r²SCAN+rVV10 single points with spin in VASP, 2 runs (19 atoms): 1,747 to 1,847 s each on 32 vCPUs (AMD EPYC).", "r²SCAN+rVV10 single points of the layers, together and alone, in VASP, 2 runs (19 atoms): 391 to 581 s each on 32 vCPUs (AMD EPYC).", "HSE06-D3(BJ) single point in VASP, 2 runs (19 atoms): 720 to 1,056 s each on 32 vCPUs (AMD EPYC)."]}